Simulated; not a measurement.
{"formula": "KSr3BiO6", "space_group": "R-3c", "property": "effective masses", "method": {"name": "r²SCAN without spin–orbit coupling or phonons, as the bare bands' conductivity masses, averaged over each edge's carriers at 300 K", "program": "The DFT code and BoltzTraP2 26.3.1", "known_error": "We have no test on bands as narrow as its holes', whose masses depend strongly on the functional, and whose real carriers often hop as small polarons, while in our tests the electrons' masses of 12 semiconductors were 8% off HSE06's."}, "notes": ["A carrier's mass is the harmonic mean over directions.", "The distance to the next band is the least at one k-point, among the states within 0.1 eV of the edge.", "Spin–orbit coupling on its heavy atoms can change the masses markedly.", "Coordinates of k are in the reciprocal axes of the conventional cell.", "The remaining notes are on the crystal's structure and ground state.", "The gap in r²SCAN is typically 20 to 30% too narrow, by our tests."], "structure": {"cell": {"a": 9.929, "c": 12.386}, "sites": [["K", "6a", 0, 0, 0.25], ["Sr", "18e", 0.3509, 0, 0.25], ["Bi", "6b", 0, 0, 0], ["O", "36f", 0.0331, 0.1932, 0.405]], "relaxed_in": "r²SCAN", "starting_structure": "a guess, made by putting other elements into another crystal's structure, and relaxing or resizing it with learned potentials"}, "values": {"electron_mass_mₑ": 0.49, "electron_masses_by_direction_mₑ": {"in the ab plane": 0.47, "along c": 0.54}, "electron_density_of_states_mass_mₑ": 0.48, "effective_density_of_conduction_states_at_300_K_per_cm3": 8.3e+18, "conduction_bottom_at": "Γ", "distance_to_the_next_conduction_band_eV": 0.84, "hole_mass_mₑ": 4.4, "hole_masses_by_direction_mₑ": {"in the ab plane": 4.1, "along c": 5.0}, "hole_density_of_states_mass_mₑ": 7.5, "effective_density_of_valence_states_at_300_K_per_cm3": 5.2e+20, "valence_top_at": "zone-boundary point k = (0, 0.5, 1)", "distance_to_the_next_valence_band_eV": 0.0}, "ground_state": {"method": "r²SCAN", "program": "dft", "energy_above_hull_meV_per_atom": 1, "magnetic_order": "none"}, "run_times": {"this_property": ["r²SCAN single point with band energies, 5 runs (22 atoms, 32 k-points): from 10 s (bands at 26 k-points) to 28 s (bands at 320 k-points) on 16 vCPUs, summing to 1.8 min.", "BoltzTraP2, band interpolation and Boltzmann transport (22 atoms, 11 bands, 302 irreducible k-points): 4 s on 4 vCPUs (AMD EPYC).", "Together these used 29 vCPU-minutes."]}}